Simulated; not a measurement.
{"series": "Adsorption of AlMe2Cl on hydroxylated Al₂O₃", "what_changes": "its form and face", "about": "These values are gathered from the members' own records, and the series may have further members that aren't given here. A pair of members is compared in the methods that have both. The methods disagree on it if two put it in opposite orders, each by more than any stated margin, and it's otherwise too close to tell if one is within that margin. Signs are counted likewise. A percentage is null where the mean size is within the margin. Agreement between methods doesn't show that they're right.", "quantities": [{"quantity": "adsorption energy, in eV", "methods_and_checks": ["Plane-wave PAW DFT, with one adsorbate in a periodic slab's cell. A learned potential proposed the poses, r²SCAN+rVV10 relaxed the best, and the other functionals took its lowest structure, which they relaxed again on metals and left as it was elsewhere, so another form may be lower in them. Each value is for the lowest structure found in which the adsorbate stays whole, counted from the clean slab and the free adsorbate, and is negative for binding. A member that reacted in every start, or in effect in its lowest structure, is missing. Reactions weren't searched for and no barrier was calculated, so a member with no remark on a lower product may be only metastable too. Members can also differ in their cell, as each one's coverage shows, and unlike surfaces in their slab's thickness and in how fully they're ended."], "members": [{"member": "hydroxylated α-Al₂O₃(0001), with 15.3 bridging OH per nm²", "note": "0.7 per nm²; Al bonded to the surface's O at 1.90 Å, hydrogen-bonded; counted from the monomer, though its vapour can be largely dimers; its class is unchecked against measurements", "r²SCAN+rVV10": -2.02, "rev-vdW-DF2": -1.8, "RPBE-D3": -1.77, "HSE06-D3": -2.12, "ωB97M-V": -2.01}, {"member": "hydroxylated α-Al₂O₃(1-102), with 4.1 terminal OH and 4.1 bridging OH per nm²", "note": "0.8 per nm²; Al bonded to the surface's O at 1.85 Å, hydrogen-bonded; counted from a metastable form of the clean slab; counted from the monomer, though its vapour can be largely dimers; its class is unchecked against measurements", "r²SCAN+rVV10": -2.42, "rev-vdW-DF2": -2.08, "RPBE-D3": -2.04, "HSE06-D3": -2.53, "ωB97M-V": -2.43}, {"member": "amorphous Al₂O₃ with 7.2 OH per nm²", "note": "0.9 per nm²; Al bonded to the surface's O at 1.84 Å, hydrogen-bonded, with 1 O–H bond of the slab opened; counted from a metastable form of the clean slab; counted from the monomer, though its vapour can be largely dimers; its class is unchecked against measurements", "r²SCAN+rVV10": -2.25, "rev-vdW-DF2": -1.94, "RPBE-D3": -1.88, "HSE06-D3": -2.32, "ωB97M-V": -2.28}], "agreement": {"margin": 0.05, "all methods": {"on_each_member's_sign": {"agree": 3, "disagree": 0}, "on_each_pair's_order": {"agree": 3, "disagree": 0}}, "rev-vdW-DF2 against r²SCAN+rVV10": {"on_each_member's_sign": {"agree": 3, "disagree": 0}, "on_each_pair's_order": {"agree": 3, "disagree": 0}, "mean_difference": 0.29, "mean_absolute_difference_as_percent_of_the_mean_size": 13.0, "mean_absolute_difference_in_changes_between_members_as_percent_of_their_mean_size": 30.0}, "RPBE-D3 against r²SCAN+rVV10": {"on_each_member's_sign": {"agree": 3, "disagree": 0}, "on_each_pair's_order": {"agree": 3, "disagree": 0}, "mean_difference": 0.333, "mean_absolute_difference_as_percent_of_the_mean_size": 14.9, "mean_absolute_difference_in_changes_between_members_as_percent_of_their_mean_size": 32.5}, "HSE06-D3 against r²SCAN+rVV10": {"on_each_member's_sign": {"agree": 3, "disagree": 0}, "on_each_pair's_order": {"agree": 3, "disagree": 0}, "mean_difference": -0.0933, "mean_absolute_difference_as_percent_of_the_mean_size": 4.2, "mean_absolute_difference_in_changes_between_members_as_percent_of_their_mean_size": 10.0}, "ωB97M-V against r²SCAN+rVV10": {"on_each_member's_sign": {"agree": 3, "disagree": 0}, "on_each_pair's_order": {"agree": 3, "disagree": 0}, "mean_difference": -0.01, "mean_absolute_difference_as_percent_of_the_mean_size": 0.7, "mean_absolute_difference_in_changes_between_members_as_percent_of_their_mean_size": 10.0}}}]}